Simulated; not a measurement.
{"material": "amorphous Sb₁₉Ge₁₇Ga₁₄S₅₀", "family": "chalcogenide glasses", "design": {"Ge": 17, "As": 0, "Sb": 19, "Si": 0, "Ga": 14, "chalcogens": {"S": 100}}, "nominal_atomic_percent": {"Sb": 19, "Ge": 17, "Ga": 14, "S": 50.0}, "method": "One small cell of this glass, which a learned potential quenched from the melt. r²SCAN-D3 in the DFT code relaxed the atoms without spin, in a cell whose volume the potential had set, and HSE06 was run on the result. A gap lies between a cell's highest filled and lowest empty levels at Γ. The gap without tail states leaves about four orbitals per hundred atoms out of each band. The formation energy is from the elements' crystals, with no correction. The quench is many orders of magnitude faster than any real melt's, and the glass has no hydrogen or pores, so a deposited film may be denser or lighter. This composition may crystallise or unmix when it is really melted. In tests r²SCAN-D3 lowered the potential's resting cells by 20 to 75 meV/atom, so the potential's structures are approximate.", "check_against_measurements": "None of these values has been checked against measurements.", "atoms_in_the_cell": {"Ga": 11, "Ge": 13, "S": 39, "Sb": 15}, "shows_crystalline_order": false, "formation_energy_ev_per_atom": -0.326, "r2scan_gap_ev": 0.869, "r2scan_gap_without_tail_states_ev": 1.74, "hse06_gap_ev": 1.143, "hse06_gap_without_tail_states_ev": 2.153, "relaxation": {"converged": true, "steps": 15, "energy_change_ev": -2.308, "largest_force_left_ev_per_angstrom": 0.046}, "structure_from_the_learned_potential": {"cubic_cell_side_angstrom": 12.575, "positions_angstrom": {"Ga": [[11.945, 4.452, 8.622], [0.847, 8.881, 6.181], [5.978, 11.393, 3.545], [10.035, 8.19, 5.021], [6.379, 5.715, 12.512], [3.455, 6.186, 6.495], [7.972, 9.99, 6.688], [3.761, 5.17, 2.513], [5.298, 9.578, 0.594], [8.605, 1.51, 1.976], [11.375, 11.753, 6.279]], "Ge": [[12.309, 0.586, 9.479], [2.399, 5.788, 9.853], [2.191, 1.997, 7.941], [0.566, 7.046, 3.516], [10.424, 9.244, 1.34], [6.135, 6.282, 8.722], [1.897, 4.743, 12.066], [2.86, 11.653, 1.059], [6.862, 7.53, 3.647], [3.471, 9.206, 3.559], [11.368, 12.485, 0.487], [11.295, 2.235, 6.014], [8.659, 3.485, 10.36]], "S": [[9.146, 9.337, 11.928], [5.03, 4.177, 11.482], [3.084, 4.478, 8.091], [6.74, 1.037, 3.365], [0.157, 3.841, 6.546], [6.875, 9.713, 2.242], [9.886, 12.22, 2.097], [8.492, 5.435, 11.666], [5.715, 6.304, 6.474], [10.516, 0.843, 7.763], [10.446, 0.244, 11.061], [9.698, 10.542, 5.188], [3.519, 1.36, 9.8], [2.845, 8.302, 7.092], [9.617, 4.765, 8.353], [1.142, 9.432, 3.952], [0.406, 1.408, 0.976], [2.676, 6.299, 0.884], [8.488, 7.75, 6.657], [6.075, 5.539, 2.238], [3.139, 2.994, 2.521], [5.914, 7.896, 11.737], [11.967, 7.142, 5.713], [3.098, 9.259, 1.157], [2.543, 5.888, 4.403], [0.148, 10.503, 7.562], [7.459, 1.949, 0.071], [5.084, 11.733, 12.505], [9.102, 7.134, 3.241], [12.311, 0.645, 4.835], [12.443, 10.495, 0.644], [11.786, 7.233, 0.452], [3.824, 1.33, 6.238], [9.798, 3.321, 2.707], [12.436, 2.863, 10.149], [5.957, 10.757, 5.787], [7.839, 10.365, 8.891], [0.336, 6.465, 9.177], [3.713, 11.628, 3.349]], "Sb": [[3.142, 2.455, 0.103], [3.554, 11.362, 6.664], [7.74, 1.286, 5.66], [8.767, 7.038, 9.211], [5.579, 3.144, 6.173], [7.714, 12.213, 11.89], [6.947, 0.091, 9.101], [12.569, 3.412, 2.419], [10.596, 9.552, 9.987], [4.255, 11.613, 9.502], [11.835, 4.711, 12.465], [6.083, 3.583, 9.219], [9.235, 3.712, 5.114], [4.189, 7.872, 9.752], [0.414, 8.609, 11.361]]}}, "structure_relaxed_by_dft": {"cubic_cell_side_angstrom": 12.575, "positions_angstrom": {"Ga": [[11.857, 4.615, 8.545], [1.0, 8.928, 6.159], [6.017, 11.348, 3.435], [10.095, 8.212, 5.198], [6.436, 5.729, 0.107], [3.441, 6.074, 6.586], [7.879, 9.841, 6.912], [3.939, 5.202, 2.634], [5.286, 9.522, 0.486], [8.444, 1.392, 1.843], [11.456, 11.928, 6.272]], "Ge": [[12.324, 0.911, 9.477], [2.494, 5.729, 10.104], [2.094, 1.749, 8.022], [0.601, 6.816, 3.658], [10.696, 9.292, 1.327], [5.94, 5.813, 8.821], [1.859, 4.711, 12.33], [3.057, 11.823, 0.94], [7.021, 7.683, 3.767], [3.487, 9.189, 3.344], [11.289, 12.543, 0.426], [11.223, 2.432, 5.983], [8.801, 3.484, 10.262]], "S": [[9.25, 9.21, 12.069], [4.964, 4.354, 11.689], [2.917, 4.467, 8.242], [6.751, 0.964, 3.335], [0.166, 3.918, 6.553], [6.873, 9.68, 2.152], [9.803, 12.2, 2.018], [8.456, 5.455, 11.654], [5.707, 5.955, 6.517], [10.596, 1.005, 7.729], [10.339, 0.234, 11.012], [9.693, 10.546, 5.563], [3.241, 0.941, 9.828], [2.94, 8.213, 7.126], [9.598, 4.889, 8.324], [1.165, 9.182, 3.854], [0.098, 1.681, 0.843], [2.665, 6.294, 1.161], [8.402, 7.622, 6.614], [6.218, 5.773, 2.419], [3.864, 2.969, 2.574], [5.895, 7.812, 11.721], [12.034, 7.246, 5.916], [3.051, 9.393, 0.977], [2.587, 5.634, 4.522], [0.537, 10.803, 7.321], [7.426, 1.904, 12.494], [5.181, 11.68, 12.39], [9.31, 7.31, 3.284], [12.092, 0.856, 4.682], [0.007, 10.748, 0.438], [12.226, 7.496, 0.548], [3.518, 1.182, 6.197], [9.348, 3.42, 2.608], [12.392, 3.118, 10.15], [6.108, 10.737, 5.679], [7.3, 9.732, 9.04], [0.432, 6.551, 9.351], [3.756, 11.615, 3.335]], "Sb": [[3.552, 2.641, 0.217], [3.72, 11.272, 6.544], [7.601, 1.337, 5.729], [8.405, 7.194, 9.191], [5.429, 3.057, 6.379], [7.823, 12.238, 11.593], [7.084, 0.207, 8.865], [11.866, 3.556, 2.26], [10.369, 9.349, 9.94], [4.546, 11.483, 9.358], [11.72, 5.088, 12.336], [6.208, 2.971, 9.204], [9.059, 3.805, 5.135], [4.183, 7.836, 9.766], [0.374, 8.584, 10.996]]}}, "run_times": ["a learned potential's quench at 0.5 K/ps in LAMMPS, 4 melts to a run, 4 runs (400 atoms): 8,213 to 8,351 s each on 4 vCPUs (AMD EPYC).", "a learned potential's quench of 6 small cells in LAMMPS (80 atoms): 334 s on 4 vCPUs (AMD EPYC).", "r²SCAN-D3 relaxation, 6 runs (78 to 80 atoms): 86 to 287 s each on 16 vCPUs (AMD EPYC, Intel Xeon).", "r²SCAN-D3 single point, 6 runs (78 to 80 atoms): 7 to 19 s each on 16 vCPUs (AMD EPYC, Intel Xeon).", "HSE06 single point, 6 runs (78 to 80 atoms): 17 to 60 s each on 16 vCPUs (AMD EPYC, Intel Xeon)."]}